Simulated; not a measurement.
{"formula": "Li2RhGe2", "space_group": "R-3m", "property": "plasma frequency and Fermi velocity", "method": {"name": "r²SCAN", "program": "The DFT code and BoltzTraP2 26.3.1", "known_error": "In our tests on 28 metals, its plasma frequencies missed the measured ones by 13% in the median and were mostly too high, most of all in the magnets Fe and FeSn, at 1.7 and 2.6 times the measured."}, "notes": ["BoltzTraP2 interpolated the bands from 299 irreducible k-points. The sums over the Fermi surface are at 300 K, without spin–orbit coupling. The plasma frequency is Drude's, unscreened. All electrons are taken to have one mean free path λ, which isn't calculated. Correlations that make electrons heavier are left out."], "values": {"plasma_frequency_eV": 5.87, "rms_fermi_velocity_1e5_m_per_s": 8.52, "resistivity_times_mean_free_path_1e-16_ohm_m2": 12.9, "lowest_plasma_frequency_eV": 5.38, "highest_plasma_frequency_eV": 6.1, "resistivity_times_mean_free_path_along_best_axis_1e-16_ohm_m2": 12.1, "resistivity_times_mean_free_path_along_worst_axis_1e-16_ohm_m2": 14.9}, "structure": {"cell": {"a": 4.161, "c": 13.652}, "sites": [["Li", "6c", 0, 0, 0.1996], ["Rh", "3a", 0, 0, 0], ["Ge", "6c", 0, 0, 0.4011]], "relaxed_in": "r²SCAN", "starting_structure": "a guess, made by putting other elements into another crystal's structure, and relaxing or resizing it with learned potentials"}, "ground_state": {"method": "r²SCAN", "program": "dft", "energy_above_hull_meV_per_atom": 0, "magnetic_order": "none"}, "notes_on_the_results": {"notes": ["The plasma frequency is 6.10 eV in the ab plane and 5.38 along c, with a root mean square of 5.87. On their own k-mesh, these sums have 0.25 states per eV and atom at the Fermi level.", "The resistivity times λ is 12.1 × 10⁻¹⁶ Ω m² in the ab plane and 14.9 along c, with a harmonic mean of 12.9."]}, "run_times": {"this_property": ["r²SCAN single point with band energies, 3 runs (5 atoms, 675 k-points): from 11 s (bands at 320 k-points) to 12 s (bands at 299 k-points) on 4 vCPUs (Intel Xeon), summing to 35 s.", "BoltzTraP2, band interpolation and Boltzmann transport, 2 runs (5 atoms, 3 bands): 6 s (146 irreducible k-points) and 7 s (299 irreducible k-points) on 4 vCPUs.", "Together these used 3.2 vCPU-minutes."]}}